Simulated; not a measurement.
{"series": "H at the grain boundaries of Ag (fcc)", "what_changes": "the boundary", "about": "These values are gathered from the members' own records, and the series may have further members that aren't given here. A pair of members is compared in the methods that have both. The methods disagree on it if two put it in opposite orders, each by more than any stated margin, and it's otherwise too close to tell if one is within that margin. Signs are counted likewise. A percentage is null where the mean size is within the margin. Agreement between methods doesn't show that they're right.", "quantities": [{"quantity": "segregation energy, in eV: the guest's lowest form at the boundary less its lowest in the bulk, so negative where it's bound", "methods_and_checks": ["r²SCAN relaxations, from a learned potential's search, with the other methods as single points on those structures, scaled to their own lattices. They're at 0 K, with one guest in a small periodic cell. In our tests on 14 cases in metals, twice the area moved the lowest segregation energy by 0.04 eV on average (6% of the mean size, and at most 0.20 eV), and the change in the work of separation by 0.05 eV on average (5% of the mean size, and at most 0.39 eV). Harder searches on other potentials found a form over 0.05 eV lower, in the bulk or at the boundary, in none of 40 random cases, and on the faces in 1 of 40. This sort missed its lab check, of segregation energies in metals. Differences between guests' enthalpies in one metal were off by 0.43 eV, or 139% of their measured size. The median of three of our higher-energy boundaries stood for a polycrystal. Ours is the lowest site's energy at 0 K, while a measurement is made hot, and averages over many sites."], "members": [{"member": "Σ11 (113)[1-10] symmetric tilt boundary", "r²SCAN": -0.08, "PBEsol": -0.09, "RPBE": -0.06}, {"member": "Σ5 (210)[001] symmetric tilt boundary", "note": "In PBEsol, at the boundary, there's no value. Another form or spin state lies over 0.05 eV below r²SCAN's lowest there, in that method.", "r²SCAN": -0.14, "RPBE": -0.14}], "agreement": {"margin": 0.05, "all methods": {"on_each_member's_sign": {"agree": 2, "disagree": 0}, "on_each_pair's_order": {"agree": 1, "disagree": 0}}, "RPBE against r²SCAN": {"on_each_member's_sign": {"agree": 2, "disagree": 0}, "on_each_pair's_order": {"agree": 1, "disagree": 0}, "mean_difference": 0.01, "mean_absolute_difference_as_percent_of_the_mean_size": 9.1, "mean_absolute_difference_in_changes_between_members_as_percent_of_their_mean_size": 33.3}}}, {"quantity": "change in the ideal work of separation, in eV for each guest, when the boundary is parted into two free faces, with the guest in its lowest form on or just under either face", "methods_and_checks": ["r²SCAN relaxations, from a learned potential's search, with the other methods as single points on those structures, scaled to their own lattices. They're at 0 K, with one guest in a small periodic cell. In our tests on 14 cases in metals, twice the area moved the lowest segregation energy by 0.04 eV on average (6% of the mean size, and at most 0.20 eV), and the change in the work of separation by 0.05 eV on average (5% of the mean size, and at most 0.39 eV). Harder searches on other potentials found a form over 0.05 eV lower, in the bulk or at the boundary, in none of 40 random cases, and on the faces in 1 of 40. This sort passed its lab check, of the sign of a guest's effect on cohesion in metals. Most of those measurements are loose, and the size of the change is unchecked."], "members": [{"member": "Σ11 (113)[1-10] symmetric tilt boundary", "r²SCAN": -0.49, "PBEsol": -0.38, "RPBE": -0.44}, {"member": "Σ5 (210)[001] symmetric tilt boundary", "note": "In PBEsol, at the boundary, there's no value. Another form or spin state lies over 0.05 eV below r²SCAN's lowest there, in that method.", "r²SCAN": -0.41, "RPBE": -0.33}], "agreement": {"margin": 0.05, "all methods": {"on_each_member's_sign": {"agree": 2, "disagree": 0}, "on_each_pair's_order": {"agree": 1, "disagree": 0}}, "RPBE against r²SCAN": {"on_each_member's_sign": {"agree": 2, "disagree": 0}, "on_each_pair's_order": {"agree": 1, "disagree": 0}, "mean_difference": 0.065, "mean_absolute_difference_as_percent_of_the_mean_size": 14.4, "mean_absolute_difference_in_changes_between_members_as_percent_of_their_mean_size": 37.5}}}]}